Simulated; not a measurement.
{"material": "Im-3m Ta(111) on R-3m B₆O(0001)", "family": "metals on semiconductors and insulators", "design": {"substrate": "B6O", "film": "Ta", "fit": 1}, "method": "One abrupt interface between two stoichiometric slabs in vacuum, at 0 K, with the film strained to the substrate. Indices are on the axes of each space group's standard setting. Each crystal was relaxed beforehand in r²SCAN+rVV10 in VASP. The learned potential PET-MAD ranked its faces and endings, and with D3 chose the arrangement, and but for magnetic metals and some other magnets set the film's thinning and inner displacements and each slab's far face, which DFT holds as they are. r²SCAN+rVV10 in our DFT code (PAW, 480 eV, dipole correction) relaxed up to 6 Å on each side of the interface, and the same atoms of each slab alone, for up to three pairs of endings. The values are those of the pair with the highest work of separation less the cost of its two cuts, which is the potential's less what the bare slabs gain in DFT. Band edges are those of the unstrained bulk crystals in HSE06, plus any spin–orbit shift from r²SCAN in VASP, lined up by the atoms' potentials in each slab's middle, and followed to the interface along any field there.", "check_against_measurements": {"summary": "The barriers were compared with published measurements on 249 pairs, whatever face was measured and with a pair's two barriers related by its measured gap, and were 0.45 eV off for electrons and 0.53 for holes (root mean square), with the largest misses on wide gaps. Their differences between two substrates under one metal beat predicting none, though for electrons only narrowly without the gaps of over 5 eV, but those between two metals on one substrate didn't: they were 0.44 eV off against 0.38, though 70% of those measured at 0.2 eV or more had the right sign. The works were compared with those of 62 pairs, mostly from liquid drops on ceramics or glass and then raised by 28% (the median by which the solid metals' calculated surface energies exceed their liquids' measured surface tensions), and were 0.76 J/m² too high on average, most of all on nitrides, SiC and diamond, and their differences were worse than predicting none (1.04 against 0.54 J/m²). The dipole is unchecked. Where two metals' barriers were calculated to differ by 0.65 eV or more, the measured difference was typically a third of that, so a ranking of metals is the calculation's, and may not hold in real contacts. The 25 electron barriers that were calculated at 0.6 eV or less, with 1.5 eV or more for holes, were 0.5 eV too low on average. About a fifth of the library was added after this comparison: most of its magnets, ordered alloys and semimetals, every crystal of over 24 atoms, and those with Pr, Nd or a noble gas. Eleven electron barriers with those metals, seven of them Cr's, were then 0.77 eV off, or 0.43 without Cr on BN, which was 2.2 eV too low. Three more were stopped unfinished.", "properties": {"electron barrier": {"bar": "missed, with an error in a change of substrate of 0.63 eV, against a bar of 0.40 and 1.31 for predicting no change", "least_change_taken_as_resolved": "0.65 eV"}, "hole barrier": {"bar": "missed, with an error in a change of substrate of 0.80 eV, against a bar of 0.40 and 1.71 for predicting no change", "least_change_taken_as_resolved": "0.8 eV"}}, "failed": {"a barrier's change between two metals on one substrate": "an error of 0.44 eV, against a bar of 0.40 and 0.38 for predicting no change", "work of separation": "an error in a change of 1.04 J/m², against a bar of 0.45 and 0.54 for predicting no change"}}, "known_limit": "Against measurements of liquid metals on crystals with a gap, this method's works of separation did worse than predicting no change. They are those of ideal, clean faces, and can be many times the measured ones, above all on diamond, SiC and nitrides.", "warnings": ["Nothing tests how far the two crystals would react in time, or whether this interface could be grown. Other faces, endings or oxygen contents can give very different values."], "caution": "Some of these results are doubtful; see the notes after them.", "substrate": {"formula": "B6O", "space_group": "R-3m", "lattice_lengths_A": [5.373, 5.373, 12.259], "face": "(0001)", "cells_in_the_ending": 1, "outer_planes_before_relaxing": "B₃, B₃O at 1.0 Å, B₃O at 1.8 Å, B₃ at 2.8 Å", "on_the_relaxed_bare_face": "each element's outermost atom lies at a depth of 0.0 Å for B and 0.8 Å for O", "hse06_gap_eV": 2.8, "r2scan_rvv10_gap_without_spin_orbit_coupling_eV": 2.11, "spin_orbit_coupling_included": false, "bare_ionisation_energy_eV": 7.45, "bare_electron_affinity_eV": 4.65}, "film": {"formula": "Ta", "space_group": "Im-3m", "lattice_lengths_A": [3.294, 3.294, 3.294], "face": "(111)", "cells_in_the_ending": 1, "outer_planes_before_relaxing": "Ta, Ta at 1.0 Å, Ta at 1.9 Å, Ta at 2.9 Å", "note": "The lattice lengths are the unstrained crystal's, and the bare levels the strained film's.", "bare_work_function_eV": 3.93}, "fit": "4 cells of Ta(111) on 3 of B₆O(0001), with [1-10] along [1-100], in 75.0 Å² and 220 atoms; the film is strained by −0.1% and −0.1% in the plane and +0.2% along its normal", "values": {"electron_barrier_eV": 0.13, "hole_barrier_eV": 2.67, "work_of_separation_J_per_m2": 4.1, "shortest_distance_across_A": 2.33, "interface_dipole_eV": -0.85}, "standard_errors": {"electron_barrier_eV": 0.2, "hole_barrier_eV": 0.2, "interface_dipole_eV": 0.2}, "definitions": {"electron_barrier_eV": "The substrate's conduction edge less the Fermi level.", "hole_barrier_eV": "The Fermi level less the substrate's valence edge.", "work_of_separation_J_per_m2": "The energy to part the interface into two relaxed slabs, with the film still strained.", "shortest_distance_across_A": "The shortest distance between an atom of the substrate and one of the film.", "interface_dipole_eV": "How far joining raises the film's levels against the substrate's, from where a common vacuum level puts them.", "standard_errors": "Rough allowances for tied endings, a field in a slab, charge in r²SCAN's bands or a semimetal's gap on the k-mesh. They aren't statistical, and leave out the method's own error."}, "search": ["the learned potential PET-MAD, with D3's dispersion, relaxed 32 placings, and has a work of separation of 4.46 J/m² for this one", "B₆O ends, before relaxing and in one cell of its face, in B₃, B₃O at 1.0 Å, B₃O at 1.8 Å, B₃ at 2.8 Å"], "other_endings": [], "bonding": "shortest distance across 2.33 Å (Ta–B, the film's atom first); contacts within 1.17 times their covalent radii and 0.7 Å of both atoms' shortest: Ta–B 28.0 per nm² at 2.33–2.74 Å, Ta–O 4.0 per nm² at 2.60–2.63 Å", "structure": {"cell_A": [[0.0, 9.306, 0.0], [-8.059, -4.653, 0.0], [0.0, 0.0, 40.32]], "symbols": "B B B O B B B B B B O B B B B B B O B B B B B B O B B B B B B O B B B B B B O B B B B B B O B B B B B B O B B B B B B O B B B B B B O B B B B B B O B B B B B B O B B B B B B O B B B B B B O B B B B B B O B B B B B B O B B B B B B O B B B B B B O B B B B B B O B B B B B B O B B B B B B O B B B B B B O B B B B B B O B B B B B B O B B B Ta Ta Ta Ta Ta Ta Ta Ta Ta Ta Ta Ta Ta Ta Ta Ta Ta Ta Ta Ta Ta Ta Ta Ta Ta Ta Ta Ta Ta Ta Ta Ta Ta Ta Ta Ta Ta Ta Ta Ta Ta Ta Ta Ta Ta Ta Ta Ta Ta Ta Ta Ta", "substrate_atoms": 168, "positions_from_the_learned_potential_A": [[-2.69, 2.49, 6.54], [-3.5, 1.08, 6.54], [-1.87, 1.08, 6.54], [-5.37, 3.1, 7.29], [-5.37, 4.55, 7.5], [-6.63, 2.38, 7.5], [-4.11, 2.38, 7.5], [-2.69, 3.2, 8.16], [-4.12, 0.73, 8.16], [-1.25, 0.73, 8.15], [-5.37, 0.0, 8.45], [-2.69, 0.53, 9.19], [-1.8, 2.06, 9.19], [-3.57, 2.06, 9.19], [-5.37, 4.13, 10.5], [-6.26, 2.59, 10.5], [-4.48, 2.59, 10.5], [-5.37, 0.0, 11.33], [-5.37, 1.47, 11.56], [-3.96, 3.92, 11.56], [-6.78, 3.92, 11.56], [-2.69, 0.08, 12.2], [-1.41, 2.29, 12.2], [-3.96, 2.29, 12.2], [-2.69, 1.55, 12.43], [-5.37, 2.07, 13.26], [-4.48, 3.62, 13.26], [-6.26, 3.62, 13.26], [-5.37, 1.03, 14.58], [-3.58, 4.14, 14.58], [-7.17, 4.14, 14.58], [-2.69, 1.55, 15.41], [-2.69, 3.02, 15.64], [-3.96, 0.82, 15.64], [-1.41, 0.82, 15.64], [-5.37, 1.63, 16.29], [-4.1, 3.84, 16.29], [-6.65, 3.84, 16.29], [-5.37, 3.1, 16.51], [-2.69, 3.63, 17.34], [-4.49, 0.51, 17.35], [-0.89, 0.51, 17.34], [-2.69, 2.59, 18.65], [-3.57, 1.04, 18.66], [-1.79, 1.03, 18.66], [-5.37, 3.1, 19.52], [-5.39, 4.58, 19.71], [-6.64, 2.35, 19.71], [-4.09, 2.38, 19.72], [-2.68, 3.18, 20.32], [-4.05, 0.75, 20.37], [-1.27, 0.73, 20.37], [-5.35, 0.03, 20.63], [-2.57, 0.47, 21.49], [-1.71, 2.12, 21.43], [-3.46, 2.09, 21.42], [-5.37, -2.16, 6.54], [-6.19, -3.57, 6.54], [-4.56, 5.73, 6.54], [-8.06, -1.55, 7.29], [-8.06, -0.1, 7.5], [-1.26, 2.38, 7.5], [-6.8, -2.28, 7.5], [-5.37, -1.45, 8.16], [-6.8, -3.92, 8.16], [-3.94, 5.38, 8.15], [-8.06, -4.65, 8.45], [-5.37, 5.19, 9.19], [-4.49, -2.59, 9.19], [-6.25, -2.59, 9.19], [-8.06, -0.52, 10.5], [-0.89, 2.59, 10.5], [-7.17, -2.06, 10.5], [-8.06, 4.65, 11.33], [-8.06, -3.18, 11.56], [-6.65, -0.74, 11.56], [-1.41, 3.92, 11.56], [-5.37, 4.73, 12.2], [-4.1, 6.94, 12.2], [-6.65, -2.37, 12.2], [-5.37, -3.1, 12.43], [-8.06, -2.58, 13.26], [-7.17, -1.04, 13.26], [-0.89, 3.62, 13.26], [-8.06, -3.63, 14.58], [-6.26, -0.51, 14.58], [-1.8, 4.14, 14.58], [-5.37, -3.1, 15.41], [-5.37, -1.63, 15.64], [-6.65, -3.84, 15.64], [-4.1, 5.47, 15.64], [-8.06, -3.02, 16.29], [-6.78, -0.82, 16.29], [-1.27, 3.84, 16.29], [-8.06, -1.55, 16.51], [-5.38, -1.02, 17.34], [-7.17, -4.14, 17.34], [-3.58, 5.17, 17.35], [-5.38, -2.06, 18.66], [-6.27, -3.62, 18.65], [-4.49, 5.7, 18.66], [-0.0, 3.1, 19.36], [-8.06, -0.11, 19.7], [-1.26, 2.38, 19.69], [-6.81, -2.27, 19.7], [-5.37, -1.46, 20.37], [-6.79, -3.91, 20.32], [-4.0, 5.43, 20.36], [-8.05, 4.62, 20.63], [-5.45, 5.27, 21.42], [-4.5, -2.46, 21.49], [-6.35, -2.54, 21.43], [-8.06, 2.49, 6.54], [-0.82, 5.73, 6.54], [-7.25, 1.08, 6.54], [-2.69, -1.55, 7.29], [-2.69, -0.1, 7.5], [-3.94, -2.27, 7.5], [-1.43, 7.03, 7.5], [-0.0, 7.86, 8.16], [-1.43, 5.38, 8.16], [-6.63, 0.73, 8.15], [-2.69, 4.65, 8.45], [-8.06, 0.53, 9.19], [-7.18, 2.06, 9.19], [-0.88, 6.71, 9.19], [-2.69, -0.52, 10.5], [-3.58, -2.06, 10.5], [-1.8, 7.24, 10.5], [-2.69, 4.65, 11.33], [-2.69, 6.12, 11.56], [-1.27, -0.74, 11.56], [-4.1, -0.74, 11.56], [-8.06, 0.08, 12.2], [-6.78, 2.29, 12.2], [-1.27, 6.94, 12.2], [-8.06, 1.55, 12.43], [-2.69, 6.73, 13.26], [-1.8, -1.04, 13.26], [-3.58, -1.04, 13.26], [-2.69, 5.68, 14.58], [-0.89, -0.51, 14.58], [-4.48, -0.51, 14.58], [-8.06, 1.55, 15.41], [-8.06, 3.02, 15.64], [-1.27, 5.47, 15.64], [-6.78, 0.82, 15.64], [-2.69, 6.28, 16.29], [-1.41, 8.49, 16.29], [-3.96, -0.82, 16.29], [-2.69, -1.55, 16.51], [-0.0, 8.28, 17.35], [-1.8, 5.16, 17.34], [-6.26, 0.51, 17.34], [-0.0, 7.22, 18.66], [-0.9, 5.68, 18.66], [-7.16, 1.03, 18.65], [-2.69, -1.55, 19.44], [-2.66, -0.09, 19.7], [-3.97, -2.25, 19.69], [-1.44, 7.0, 19.69], [-0.02, 7.78, 20.37], [-1.42, 5.38, 20.37], [-6.65, 0.73, 20.32], [-2.72, 4.66, 20.63], [-0.0, 5.08, 21.43], [-7.21, 1.95, 21.42], [-1.0, 6.64, 21.48], [-4.02, 5.42, 33.78], [-1.34, 5.42, 33.03], [-2.68, 7.75, 32.29], [-4.02, 0.77, 31.18], [-1.34, 5.42, 30.28], [-2.68, 7.75, 29.31], [-4.03, 5.42, 28.36], [-1.36, 5.42, 27.41], [-2.69, 7.75, 26.37], [-4.01, 5.4, 25.54], [-1.38, 5.42, 24.5], [-2.69, 7.75, 23.33], [-3.72, 5.18, 22.87], [-4.02, 0.77, 33.78], [-1.34, 0.77, 33.03], [-2.68, 3.09, 32.29], [-4.02, 5.42, 31.18], [-1.34, 0.77, 30.28], [-2.68, 3.1, 29.31], [-4.03, 0.77, 28.36], [-1.33, 0.75, 27.41], [-2.68, 3.07, 26.46], [-4.06, 0.77, 25.54], [-1.32, 0.75, 24.51], [-2.7, 2.83, 23.56], [-4.41, 0.62, 22.87], [-8.05, 3.1, 33.78], [-5.37, 3.09, 33.03], [-6.71, 5.42, 32.29], [-8.05, -1.55, 31.18], [-5.37, 3.1, 30.28], [-6.71, 5.42, 29.31], [-0.0, 7.75, 28.36], [-5.37, 3.1, 27.44], [-6.7, -3.86, 26.46], [-8.05, 3.13, 25.54], [-5.37, 3.1, 24.59], [-6.48, 5.55, 23.56], [-8.02, 3.5, 22.86], [-8.05, -1.56, 33.78], [-5.37, -1.56, 33.03], [-6.71, 0.77, 32.29], [-8.05, 3.1, 31.18], [-5.37, -1.56, 30.28], [-6.71, 0.77, 29.31], [-0.0, 3.1, 28.36], [-5.37, -1.54, 27.41], [-6.75, 0.78, 26.46], [-0.0, 3.1, 25.51], [-5.37, -1.52, 24.5], [-6.94, 0.91, 23.56], [-0.0, 3.1, 22.77]], "relaxed_positions_A": [[-2.69, 2.49, 6.54], [-3.5, 1.08, 6.54], [-1.87, 1.08, 6.54], [-5.37, 3.1, 7.29], [-5.37, 4.55, 7.5], [-6.63, 2.38, 7.5], [-4.11, 2.38, 7.5], [-2.69, 3.2, 8.16], [-4.12, 0.73, 8.16], [-1.25, 0.73, 8.15], [-5.37, 0.0, 8.45], [-2.69, 0.53, 9.19], [-1.8, 2.06, 9.19], [-3.57, 2.06, 9.19], [-5.37, 4.13, 10.5], [-6.26, 2.59, 10.5], [-4.48, 2.59, 10.5], [-5.37, 0.0, 11.33], [-5.37, 1.47, 11.56], [-3.96, 3.92, 11.56], [-6.78, 3.92, 11.56], [-2.69, 0.08, 12.2], [-1.41, 2.29, 12.2], [-3.96, 2.29, 12.2], [-2.69, 1.55, 12.43], [-5.37, 2.07, 13.26], [-4.48, 3.62, 13.26], [-6.26, 3.62, 13.26], [-5.37, 1.03, 14.58], [-3.58, 4.14, 14.58], [-7.17, 4.14, 14.58], [-2.69, 1.55, 15.41], [-2.69, 3.02, 15.64], [-3.96, 0.82, 15.64], [-1.41, 0.82, 15.64], [-5.37, 1.63, 16.29], [-4.1, 3.84, 16.29], [-6.65, 3.84, 16.29], [-5.37, 3.1, 16.51], [-2.69, 3.63, 17.34], [-4.48, 0.52, 17.35], [-0.89, 0.51, 17.35], [-2.69, 2.58, 18.66], [-3.57, 1.05, 18.67], [-1.79, 1.04, 18.68], [-5.37, 3.1, 19.53], [-5.39, 4.58, 19.75], [-6.64, 2.35, 19.75], [-4.09, 2.38, 19.75], [-2.68, 3.18, 20.36], [-4.06, 0.74, 20.38], [-1.27, 0.73, 20.4], [-5.36, 0.02, 20.61], [-2.61, 0.45, 21.46], [-1.74, 2.1, 21.43], [-3.49, 2.08, 21.44], [-5.37, -2.16, 6.54], [-6.19, -3.57, 6.54], [-4.56, 5.73, 6.54], [-8.06, -1.55, 7.29], [-8.06, -0.1, 7.5], [-1.26, 2.38, 7.5], [-6.8, -2.28, 7.5], [-5.37, -1.45, 8.16], [-6.8, -3.92, 8.16], [-3.94, 5.38, 8.15], [-8.06, -4.65, 8.45], [-5.37, 5.19, 9.19], [-4.49, -2.59, 9.19], [-6.25, -2.59, 9.19], [-8.06, -0.52, 10.5], [-0.89, 2.59, 10.5], [-7.17, -2.06, 10.5], [-8.06, 4.65, 11.33], [-8.06, -3.18, 11.56], [-6.65, -0.74, 11.56], [-1.41, 3.92, 11.56], [-5.37, 4.73, 12.2], [-4.1, 6.94, 12.2], [-6.65, -2.37, 12.2], [-5.37, -3.1, 12.43], [-8.06, -2.58, 13.26], [-7.17, -1.04, 13.26], [-0.89, 3.62, 13.26], [-8.06, -3.63, 14.58], [-6.26, -0.51, 14.58], [-1.8, 4.14, 14.58], [-5.37, -3.1, 15.41], [-5.37, -1.63, 15.64], [-6.65, -3.84, 15.64], [-4.1, 5.47, 15.64], [-8.06, -3.02, 16.29], [-6.78, -0.82, 16.29], [-1.27, 3.84, 16.29], [-8.06, -1.55, 16.51], [-5.37, -1.03, 17.35], [-7.17, -4.14, 17.34], [-3.58, 5.17, 17.35], [-5.38, -2.07, 18.68], [-6.27, -3.62, 18.66], [-4.5, 5.69, 18.67], [-0.0, 3.1, 19.42], [-8.06, -0.1, 19.73], [-1.26, 2.38, 19.73], [-6.8, -2.28, 19.73], [-5.37, -1.47, 20.4], [-6.79, -3.91, 20.36], [-3.99, 5.42, 20.38], [-8.05, 4.63, 20.61], [-5.43, 5.24, 21.44], [-4.45, -2.49, 21.46], [-6.32, -2.55, 21.44], [-8.06, 2.49, 6.54], [-0.82, 5.73, 6.54], [-7.25, 1.08, 6.54], [-2.69, -1.55, 7.29], [-2.69, -0.1, 7.5], [-3.94, -2.27, 7.5], [-1.43, 7.03, 7.5], [-0.0, 7.86, 8.16], [-1.43, 5.38, 8.16], [-6.63, 0.73, 8.15], [-2.69, 4.65, 8.45], [-8.06, 0.53, 9.19], [-7.18, 2.06, 9.19], [-0.88, 6.71, 9.19], [-2.69, -0.52, 10.5], [-3.58, -2.06, 10.5], [-1.8, 7.24, 10.5], [-2.69, 4.65, 11.33], [-2.69, 6.12, 11.56], [-1.27, -0.74, 11.56], [-4.1, -0.74, 11.56], [-8.06, 0.08, 12.2], [-6.78, 2.29, 12.2], [-1.27, 6.94, 12.2], [-8.06, 1.55, 12.43], [-2.69, 6.73, 13.26], [-1.8, -1.04, 13.26], [-3.58, -1.04, 13.26], [-2.69, 5.68, 14.58], [-0.89, -0.51, 14.58], [-4.48, -0.51, 14.58], [-8.06, 1.55, 15.41], [-8.06, 3.02, 15.64], [-1.27, 5.47, 15.64], [-6.78, 0.82, 15.64], [-2.69, 6.28, 16.29], [-1.41, 8.49, 16.29], [-3.96, -0.82, 16.29], [-2.69, -1.55, 16.51], [0.0, 8.28, 17.35], [-1.8, 5.16, 17.35], [-6.26, 0.51, 17.34], [0.01, 7.22, 18.67], [-0.89, 5.68, 18.68], [-7.16, 1.03, 18.67], [-2.69, -1.55, 19.45], [-2.67, -0.09, 19.72], [-3.96, -2.27, 19.72], [-1.42, 7.01, 19.72], [-0.02, 7.79, 20.38], [-1.42, 5.39, 20.4], [-6.66, 0.73, 20.36], [-2.71, 4.66, 20.61], [0.0, 5.1, 21.44], [-7.2, 1.98, 21.44], [-1.0, 6.69, 21.46], [-4.02, 5.44, 33.81], [-1.33, 5.44, 33.07], [-2.67, 7.77, 32.32], [-4.02, 0.79, 31.21], [-1.33, 5.45, 30.31], [-2.68, 7.77, 29.35], [-4.02, 5.45, 28.39], [-1.35, 5.43, 27.45], [-2.69, 7.75, 26.49], [-3.99, 5.39, 25.62], [-1.35, 5.42, 24.57], [-2.69, 7.75, 23.33], [-3.7, 5.17, 22.99], [-4.02, 0.79, 33.81], [-1.33, 0.79, 33.07], [-2.67, 3.12, 32.32], [-4.02, 5.45, 31.21], [-1.33, 0.79, 30.31], [-2.68, 3.12, 29.35], [-4.02, 0.79, 28.39], [-1.34, 0.76, 27.45], [-2.68, 3.04, 26.53], [-4.09, 0.76, 25.62], [-1.35, 0.76, 24.58], [-2.69, 2.84, 23.6], [-4.43, 0.61, 22.98], [-8.05, 3.12, 33.81], [-5.36, 3.11, 33.07], [-6.7, 5.44, 32.32], [-8.05, -1.53, 31.21], [-5.36, 3.12, 30.31], [-6.71, 5.45, 29.35], [0.01, 7.77, 28.39], [-5.38, 3.1, 27.48], [-6.68, -3.85, 26.53], [-8.05, 3.15, 25.62], [-5.38, 3.1, 24.59], [-6.49, 5.54, 23.6], [-8.02, 3.53, 22.97], [-8.05, -1.54, 33.81], [-5.36, -1.54, 33.07], [-6.7, 0.79, 32.32], [-8.05, 3.12, 31.21], [-5.36, -1.53, 30.31], [-6.71, 0.79, 29.35], [0.01, 3.12, 28.39], [-5.36, -1.54, 27.46], [-6.78, 0.79, 26.53], [-0.0, 3.1, 25.58], [-5.38, -1.55, 24.56], [-6.94, 0.91, 23.61], [0.0, 3.09, 22.88]], "largest_force_eV_per_A": 0.024}, "notes_on_the_results": {"warnings": ["Alone, the slab of B₆O has states deep in its gap, as a face that isn't fully reconstructed does. Its bare levels, the dipole and the work may therefore be far from a real surface's, and so may the line-up where the crystals hardly bond.", "The Fermi level has reached r²SCAN's own conduction band, whose carriers hold it back, so the barriers are less sure. The edges are read just behind the relaxed atoms."]}, "run_times": ["structure search with the learned potential PET-MAD and D3 (220 atoms): 839 s on 16 vCPUs (AMD EPYC).", "r²SCAN+rVV10 potentials and edges of a bulk crystal in our DFT code (14 atoms): 4 s on 16 vCPUs (AMD EPYC).", "HSE06 band edges of a bulk crystal in our DFT code (14 atoms): 8 s on 16 vCPUs (Intel Xeon).", "r²SCAN+rVV10 relaxation of a slab in our DFT code, 3 runs (52 to 220 atoms): 38 to 329 s each on 16 vCPUs (AMD EPYC, Intel Xeon).", "r²SCAN+rVV10 single point of a slab in our DFT code, 3 runs (52 to 220 atoms): 35 to 245 s each on 16 vCPUs (AMD EPYC)."]}